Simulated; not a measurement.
{"material": "R-3 MgPdF₆(01-12) on R-3c LaAlO₃(0001)", "family": "junctions of semiconductors and insulators", "design": {"substrate": "LaAlO3", "film": "MgPdF6", "fit": 1}, "method": "One abrupt interface between two stoichiometric slabs in vacuum, at 0 K, with the film strained to the substrate. Indices are on the axes of each space group's standard setting. Each crystal was relaxed beforehand in r²SCAN+rVV10 in VASP. The learned potential PET-MAD ranked its faces and endings, and with D3 chose the arrangement, and but for magnetic metals and some other magnets set the film's thinning and inner displacements and each slab's far face, which DFT holds as they are. r²SCAN+rVV10 in our DFT code (PAW, 480 eV, dipole correction) relaxed up to 6 Å on each side of the interface, and the same atoms of each slab alone, for up to three pairs of endings. The values are those of the pair with the highest work of separation less the cost of its two cuts, which is the potential's less what the bare slabs gain in DFT. Band edges are those of the unstrained bulk crystals in HSE06, plus any spin–orbit shift from r²SCAN in VASP, lined up by the atoms' potentials in each slab's middle, and followed to the interface along any field there.", "check_against_measurements": {"summary": "The valence offsets were compared with published measurements on 103 pairs, whatever face was measured, and the conduction offsets on 40, many of them derived from measured gaps. They were 0.91 and 0.93 eV off (root mean square). Half of the valence offsets were within 0.38 eV, but 19 missed by over 1 eV, and the worst by 3.9 eV. Sorted afterwards, those with a face that is said to be made neutral by a partly filled plane, or with a warning of a field, did no better than predicting no change, and those with a gap of over 6 eV were about 1.2 eV off. The work and the dipole are unchecked. About a fifth of the library was added after this comparison: most of its magnets, ordered alloys and semimetals, every crystal of over 24 atoms, and those with Pr, Nd or a noble gas.", "properties": {"valence offset": {"bar": "missed, with a mean error in a change of 0.92 eV, against a bar of 0.35 and 1.76 for predicting no change", "least_change_taken_as_resolved": "0.95 eV"}, "conduction offset": {"bar": "missed, with a mean error in a change of 0.70 eV, against a bar of 0.35 and 1.42 for predicting no change", "least_change_taken_as_resolved": "0.95 eV"}}}, "known_limit": "Our DFT code often warns that a k-mesh, which is shifted off Γ, lacks the crystal's symmetry. For 107 bulk crystals with that warning, the HSE06 gaps were within 0.1 eV of VASP's. Its effect on the slabs is untested.", "warnings": ["Nothing tests how far the two crystals would react in time, or whether this interface could be grown. Other faces, endings or oxygen contents can give very different values."], "caution": "Some of these results are doubtful; see the notes after them.", "substrate": {"formula": "LaAlO3", "space_group": "R-3c", "lattice_lengths_A": [5.35, 5.35, 13.066], "face": "(0001)", "cells_in_the_ending": 2, "outer_planes_before_relaxing": "LaO₃, Al₂ at 1.1 Å, La₂O₆ at 2.2 Å", "on_the_relaxed_bare_face": "each element's outermost atom lies at a depth of 0.0 Å for O, 0.2 Å for La and 1.4 Å for Al", "hse06_gap_eV": 5.24, "r2scan_rvv10_gap_without_spin_orbit_coupling_eV": 4.34, "spin_orbit_coupling_included": true, "bare_ionisation_energy_eV": 7.07, "bare_electron_affinity_eV": 1.82}, "film": {"formula": "MgPdF6", "space_group": "R-3", "lattice_lengths_A": [4.859, 4.859, 13.521], "face": "(01-12)", "cells_in_the_ending": 1, "outer_planes_before_relaxing": "F, F₂ at 1.2 Å, MgPd at 1.8 Å, F₂ at 2.3 Å (the cut goes through a plane of F₂, and leaves it partly filled, with F)", "on_the_relaxed_bare_face": "each element's outermost atom lies at a depth of 0.0 Å for F, 1.7 Å for Pd and 1.9 Å for Mg", "note": "The lattice lengths are the unstrained crystal's, and the bare levels the strained film's.", "hse06_gap_eV": 4.24, "r2scan_rvv10_gap_without_spin_orbit_coupling_eV": 2.47, "spin_orbit_coupling_included": true, "bare_ionisation_energy_eV": 11.08, "bare_electron_affinity_eV": 6.85}, "fit": "2 cells of MgPdF₆(01-12) on 2 of LaAlO₃(0001), with [01-1-1] along [2-1-10], in 49.6 Å² and 186 atoms; the film is strained by +0.8% and −4.7% in the plane and +0.2% along its normal", "values": {"valence_offset_eV": -1.87, "conduction_offset_eV": -2.88, "work_of_separation_J_per_m2": 1.49, "shortest_distance_across_A": 1.76, "interface_dipole_eV": 2.14, "alignment": "staggered (type II), with the lower conduction edge in MgPdF₆ and the higher valence edge in LaAlO₃"}, "standard_errors": {}, "definitions": {"valence_offset_eV": "The film's valence edge less the substrate's.", "conduction_offset_eV": "The film's conduction edge less the substrate's.", "work_of_separation_J_per_m2": "The energy to part the interface into two relaxed slabs, with the film still strained.", "shortest_distance_across_A": "The shortest distance between an atom of the substrate and one of the film.", "interface_dipole_eV": "How far joining raises the film's levels against the substrate's, from where a common vacuum level puts them."}, "search": ["the learned potential PET-MAD, with D3's dispersion, relaxed 32 placings, and has a work of separation of 1.88 J/m² for this one", "LaAlO₃(0001) is made neutral by a partly filled outer plane, and ends, before relaxing and in 2 cells of its face, in LaO₃, Al₂ at 1.1 Å, La₂O₆ at 2.2 Å", "MgPdF₆ ends, before relaxing and in one cell of its face, in F, F₂ at 1.2 Å, MgPd at 1.8 Å, F₂ at 2.3 Å (the cut goes through a plane of F₂, and leaves it partly filled, with F)"], "other_endings": [], "bonding": "shortest distance across 1.76 Å (F–Al, the film's atom first); contacts within 1.17 times their covalent radii and 0.7 Å of both atoms' shortest: F–Al 4.0 per nm² at 1.76–2.03 Å, Pd–O 2.0 per nm² at 1.98 Å, Mg–O 4.0 per nm² at 2.02–2.04 Å, F–La 8.1 per nm² at 2.38–2.56 Å", "structure": {"cell_A": [[-2.675, 4.633, 0.0], [-8.024, -4.633, 0.0], [0.0, 0.0, 56.0]], "symbols": "La O O O Al Al La O O O La O O O Al Al La O O O La O O O Al Al La O O O La O O O Al Al La O O O La O O O Al Al La O O O La O O O Al Al La O O O La O O O Al Al La O O O La O O O Al Al La O O O La O O O Al Al O O La O F F F Mg Pd F F F F F F Mg Pd F F F F F F Mg Pd F F F F F F Mg Pd F F F F F F Mg Pd F F F F F F Mg Pd F F F F F F Mg Pd F F F F F F Mg Pd F F F F F F Mg Pd F F F F F F Mg Pd F F F F F F Mg Pd F F F F F F Mg Pd F F F", "substrate_atoms": 90, "positions_from_the_learned_potential_A": [[-5.33, -2.93, 7.46], [-9.3, -0.27, 7.76], [-6.59, -0.94, 7.62], [-5.95, 2.6, 7.2], [-5.38, 3.04, 8.73], [-8.06, -1.29, 8.64], [-10.66, -0.0, 9.61], [-4.15, -2.18, 9.66], [-6.78, -2.53, 9.59], [-7.77, -0.01, 9.87], [-5.39, -0.01, 9.7], [-9.33, -2.22, 9.62], [-4.11, 2.17, 9.59], [-2.52, -0.04, 9.53], [-5.38, -3.07, 10.78], [-2.65, 1.53, 10.59], [-2.63, -1.51, 11.87], [-9.31, 0.68, 11.86], [-6.61, 1.01, 11.88], [-5.56, -1.49, 11.78], [-8.07, -1.58, 11.83], [-3.94, 0.64, 11.77], [-1.3, 0.87, 11.81], [-2.8, 3.09, 11.77], [-8.02, -4.63, 12.89], [-5.36, 0.02, 12.9], [-5.35, -3.09, 13.99], [-1.41, -0.64, 13.99], [-4.09, -0.9, 13.99], [-5.2, 1.54, 13.99], [-2.67, 1.54, 13.99], [-6.76, -0.64, 13.99], [-9.44, -0.9, 13.99], [-7.87, -3.09, 13.99], [-2.67, -1.54, 15.08], [-8.02, -1.54, 15.08], [-2.67, 4.63, 16.17], [-6.61, 2.19, 16.17], [-3.94, 2.45, 16.17], [-2.83, -0.0, 16.17], [-5.35, -0.0, 16.17], [-1.26, 2.19, 16.17], [-6.61, -2.19, 16.17], [-8.17, -0.0, 16.17], [-5.35, -3.09, 17.26], [-2.67, 1.54, 17.26], [-2.67, -1.54, 18.35], [-6.76, -3.73, 18.35], [-1.41, 0.64, 18.35], [-2.52, 3.09, 18.35], [-8.02, -1.54, 18.35], [-4.09, 0.9, 18.35], [-6.76, 0.64, 18.35], [-5.2, -1.54, 18.35], [-0.0, -0.0, 19.44], [-5.35, -0.0, 19.44], [-5.35, -3.09, 20.52], [-3.94, 3.73, 20.52], [-9.29, -0.64, 20.52], [-8.17, -3.09, 20.52], [-2.67, 1.54, 20.52], [-6.61, -0.9, 20.52], [-3.94, -0.64, 20.52], [-5.5, 1.54, 20.52], [-5.34, 3.09, 21.66], [-8.01, -1.53, 21.63], [-8.02, -4.6, 22.72], [-4.05, -2.16, 22.76], [-6.71, -2.41, 22.64], [-7.82, 0.05, 22.64], [-5.36, -0.02, 22.71], [-9.43, -2.15, 22.69], [-4.09, 2.16, 22.7], [-2.51, 0.04, 22.64], [-5.35, -3.07, 23.84], [-2.66, 1.54, 23.75], [-5.39, 3.02, 25.03], [-9.33, 0.58, 24.66], [-6.59, 0.87, 24.9], [-5.55, -1.47, 24.85], [-8.0, -1.48, 24.91], [-3.87, 0.54, 24.89], [-1.25, 0.94, 24.81], [-2.94, 3.1, 24.85], [-10.55, 0.06, 25.9], [-5.31, 0.05, 25.9], [-1.3, -0.34, 27.04], [-5.03, 1.39, 27.06], [-2.59, 1.75, 26.88], [-9.35, -0.93, 26.87], [-4.04, -1.1, 48.8], [-5.73, -3.0, 47.66], [-7.71, -1.05, 47.68], [-7.0, 0.57, 46.87], [-7.56, -2.88, 47.1], [-6.05, 2.24, 46.53], [-5.37, -0.44, 46.54], [-7.06, -2.31, 45.28], [-7.7, 0.4, 45.09], [-5.32, 0.9, 43.99], [-4.64, -1.84, 43.97], [-7.78, -2.48, 43.43], [-7.13, 0.99, 43.37], [-6.92, -0.82, 42.82], [-6.26, -3.55, 42.79], [-6.6, 1.55, 41.62], [-4.53, -0.35, 41.55], [-6.21, -2.19, 40.38], [-8.22, -0.29, 40.36], [-7.35, 1.37, 39.8], [-8.01, -2.11, 39.8], [-3.79, -1.61, 39.24], [-5.81, 0.3, 39.21], [-7.48, -1.55, 38.04], [-8.09, 1.18, 37.97], [-5.75, 1.66, 36.8], [-5.09, -1.07, 36.78], [-8.23, -1.73, 36.22], [-7.56, 1.74, 36.22], [-7.35, -0.07, 35.66], [-6.69, -2.8, 35.63], [-4.36, -2.33, 34.46], [-4.97, 0.4, 34.39], [-6.64, -1.44, 33.22], [-8.65, 0.46, 33.2], [-5.11, -2.52, 32.66], [-8.46, -1.36, 32.62], [-4.26, -0.87, 32.07], [-6.28, 1.02, 32.06], [-8.02, -0.84, 30.78], [-5.88, -2.73, 30.62], [-6.22, 2.44, 29.76], [-5.6, -0.31, 29.81], [-8.59, -0.82, 28.82], [-5.26, -1.98, 28.98], [-7.72, 0.9, 28.23], [-6.94, -1.56, 28.19], [-4.63, -1.2, 27.14], [-8.06, -3.42, 48.8], [-1.72, -0.69, 47.66], [-3.7, 1.27, 47.68], [-2.98, 2.89, 46.87], [-3.55, -0.56, 47.1], [-10.06, -0.07, 46.53], [-1.36, 1.88, 46.54], [-3.05, 0.01, 45.28], [-3.69, 2.71, 45.09], [-9.33, -1.41, 43.99], [-0.62, 0.48, 43.97], [-3.77, -0.16, 43.43], [-3.11, 3.31, 43.37], [-2.91, 1.49, 42.82], [-2.25, -1.23, 42.79], [-2.59, 3.87, 41.62], [-8.55, -2.67, 41.55], [-2.19, 0.13, 40.38], [-4.2, 2.03, 40.36], [-3.34, 3.68, 39.8], [-4.0, 0.21, 39.8], [-7.81, -3.92, 39.24], [-1.8, 2.62, 39.21], [-3.47, 0.77, 38.04], [-4.08, 3.5, 37.97], [-9.77, -0.66, 36.8], [-1.08, 1.24, 36.78], [-4.22, 0.58, 36.22], [-3.55, 4.06, 36.22], [-3.34, 2.24, 35.66], [-2.68, -0.48, 35.63], [-0.34, -0.01, 34.46], [-8.98, -1.92, 34.39], [-2.63, 0.88, 33.22], [-4.64, 2.78, 33.2], [-1.06, -0.19, 32.7], [-4.45, 0.95, 32.65], [-8.22, -3.16, 32.06], [-2.25, 3.35, 32.01], [-3.97, 1.5, 30.89], [-1.76, -0.14, 30.89], [-10.15, 0.1, 29.42], [-1.34, 1.92, 29.05], [-4.88, 1.26, 29.12], [-1.3, -0.04, 29.02], [-3.65, 2.71, 28.94], [-3.22, 0.11, 28.68], [-7.81, -3.04, 26.74]], "relaxed_positions_A": [[-5.33, -2.93, 7.46], [-9.3, -0.27, 7.76], [-6.59, -0.94, 7.62], [-5.95, 2.6, 7.2], [-5.38, 3.04, 8.73], [-8.06, -1.29, 8.64], [-10.66, -0.0, 9.61], [-4.15, -2.18, 9.66], [-6.78, -2.53, 9.59], [-7.77, -0.01, 9.87], [-5.39, -0.01, 9.7], [-9.33, -2.22, 9.62], [-4.11, 2.17, 9.59], [-2.52, -0.04, 9.53], [-5.38, -3.07, 10.78], [-2.65, 1.53, 10.59], [-2.63, -1.51, 11.87], [-9.31, 0.68, 11.86], [-6.61, 1.01, 11.88], [-5.56, -1.49, 11.78], [-8.07, -1.58, 11.83], [-3.94, 0.64, 11.77], [-1.3, 0.87, 11.81], [-2.8, 3.09, 11.77], [-8.02, -4.63, 12.89], [-5.36, 0.02, 12.9], [-5.35, -3.09, 13.99], [-1.41, -0.64, 13.99], [-4.09, -0.9, 13.99], [-5.2, 1.54, 13.99], [-2.67, 1.54, 13.99], [-6.76, -0.64, 13.99], [-9.44, -0.9, 13.99], [-7.87, -3.09, 13.99], [-2.67, -1.54, 15.08], [-8.02, -1.54, 15.08], [-2.67, 4.63, 16.17], [-6.61, 2.19, 16.17], [-3.94, 2.45, 16.17], [-2.83, 0.0, 16.17], [-5.35, 0.0, 16.17], [-1.26, 2.19, 16.17], [-6.61, -2.19, 16.17], [-8.17, 0.0, 16.17], [-5.35, -3.09, 17.26], [-2.67, 1.54, 17.26], [-2.67, -1.54, 18.35], [-6.76, -3.73, 18.35], [-1.41, 0.64, 18.35], [-2.52, 3.09, 18.35], [-8.02, -1.54, 18.35], [-4.09, 0.9, 18.35], [-6.76, 0.64, 18.35], [-5.2, -1.54, 18.35], [0.0, 0.0, 19.44], [-5.35, 0.0, 19.44], [-5.35, -3.09, 20.52], [-3.94, 3.73, 20.52], [-9.29, -0.64, 20.52], [-8.17, -3.09, 20.52], [-2.67, 1.54, 20.52], [-6.61, -0.9, 20.52], [-3.94, -0.64, 20.52], [-5.5, 1.54, 20.52], [-5.34, 3.09, 21.63], [-8.02, -1.52, 21.61], [-8.01, -4.6, 22.71], [-4.05, -2.16, 22.77], [-6.72, -2.38, 22.69], [-7.83, 0.06, 22.64], [-5.36, -0.02, 22.68], [-9.43, -2.14, 22.72], [-4.09, 2.17, 22.74], [-2.5, 0.02, 22.69], [-5.35, -3.07, 23.85], [-2.65, 1.55, 23.77], [-5.38, 3.04, 24.9], [-9.31, 0.57, 24.68], [-6.59, 0.86, 24.89], [-5.49, -1.47, 24.91], [-7.99, -1.47, 24.87], [-3.85, 0.56, 24.93], [-1.24, 0.96, 24.87], [-2.93, 3.12, 24.89], [-10.52, 0.11, 25.96], [-5.32, 0.07, 25.9], [-1.29, -0.25, 27.12], [-5.04, 1.35, 27.09], [-2.63, 1.78, 26.89], [-9.36, -0.9, 26.95], [-4.11, -1.12, 48.9], [-5.79, -3.02, 47.76], [-7.77, -1.07, 47.78], [-7.06, 0.56, 46.97], [-7.62, -2.89, 47.19], [-6.11, 2.23, 46.63], [-5.43, -0.46, 46.64], [-7.12, -2.32, 45.38], [-7.76, 0.38, 45.19], [-5.38, 0.89, 44.09], [-4.7, -1.85, 44.07], [-7.84, -2.5, 43.52], [-7.19, 0.97, 43.47], [-6.98, -0.84, 42.92], [-6.32, -3.56, 42.89], [-6.66, 1.54, 41.72], [-4.6, -0.37, 41.65], [-6.27, -2.21, 40.48], [-8.28, -0.31, 40.46], [-7.41, 1.35, 39.9], [-8.08, -2.12, 39.9], [-3.85, -1.62, 39.34], [-5.87, 0.29, 39.31], [-7.54, -1.56, 38.14], [-8.16, 1.17, 38.07], [-5.81, 1.65, 36.9], [-5.15, -1.09, 36.88], [-8.29, -1.75, 36.32], [-7.62, 1.73, 36.32], [-7.41, -0.09, 35.76], [-6.76, -2.81, 35.73], [-4.42, -2.35, 34.56], [-5.03, 0.39, 34.49], [-6.7, -1.45, 33.32], [-8.71, 0.45, 33.3], [-5.17, -2.53, 32.76], [-8.52, -1.37, 32.72], [-4.31, -0.88, 32.18], [-6.32, 1.01, 32.17], [-8.07, -0.86, 30.92], [-5.83, -2.79, 30.85], [-6.22, 2.49, 29.77], [-5.67, -0.34, 29.92], [-8.68, -0.84, 28.88], [-5.34, -2.05, 29.17], [-7.71, 0.83, 28.45], [-7.15, -1.96, 28.7], [-4.99, -1.29, 27.36], [-8.12, -3.44, 48.9], [-1.78, -0.7, 47.76], [-3.76, 1.25, 47.78], [-3.05, 2.87, 46.97], [-3.61, -0.58, 47.19], [-10.12, -0.09, 46.63], [-1.42, 1.86, 46.64], [-3.11, -0.01, 45.38], [-3.75, 2.7, 45.19], [-9.4, -1.43, 44.09], [-0.68, 0.46, 44.07], [-3.83, -0.18, 43.52], [-3.18, 3.29, 43.47], [-2.97, 1.48, 42.92], [-2.31, -1.25, 42.89], [-2.65, 3.85, 41.72], [-8.61, -2.68, 41.65], [-2.25, 0.11, 40.48], [-4.27, 2.01, 40.46], [-3.4, 3.67, 39.9], [-4.06, 0.2, 39.9], [-7.87, -3.94, 39.34], [-1.86, 2.6, 39.31], [-3.53, 0.75, 38.14], [-4.14, 3.48, 38.07], [-9.83, -0.67, 36.9], [-1.14, 1.23, 36.88], [-4.28, 0.57, 36.32], [-3.61, 4.05, 36.32], [-3.4, 2.23, 35.76], [-2.74, -0.5, 35.73], [-0.41, -0.03, 34.56], [-9.04, -1.93, 34.49], [-2.69, 0.86, 33.32], [-4.7, 2.76, 33.3], [-1.14, -0.21, 32.76], [-4.5, 0.94, 32.74], [-8.29, -3.17, 32.16], [-2.3, 3.32, 32.13], [-4.04, 1.47, 30.98], [-1.83, -0.19, 30.97], [-10.23, 0.05, 29.56], [-1.45, 1.87, 29.15], [-4.96, 1.21, 29.11], [-1.36, -0.06, 29.08], [-3.75, 2.71, 28.99], [-3.27, 0.08, 28.69], [-7.68, -2.94, 26.72]], "largest_force_eV_per_A": 0.062}, "notes_on_the_results": {"warnings": ["LaAlO₃'s bare levels, and so the dipole, are those of its partly filled plane, and may be far from a real surface's. So may the line-up, where the crystals hardly bond.", "MgPdF₆'s bare levels, and so the dipole, are those of its partly filled plane, and may be far from a real surface's. So may the line-up, where the crystals hardly bond.", "The joined cell has rearranged, moving an atom of F in MgPdF₆ by 1.7 Å, and another search could end elsewhere.", "The crystals have begun to react or mix, and the values include that. These atoms have lost at least half of their shortest bonds to their own crystal, and are bonded to the other: 1 F of MgPdF₆ (from Pd to Al)."]}, "run_times": ["structure search with the learned potential PET-MAD and D3 (186 atoms): 449 s on 16 vCPUs (Intel Xeon).", "r²SCAN+rVV10 potentials and edges of a bulk crystal in our DFT code, 2 runs (8 to 10 atoms): 9 to 14 s each on 16 vCPUs (Intel Xeon).", "HSE06 band edges of a bulk crystal in our DFT code, 2 runs (8 to 10 atoms): 6 to 21 s each on 16 vCPUs (AMD EPYC, Intel Xeon).", "r²SCAN+rVV10 relaxation of a slab in our DFT code, 3 runs (90 to 186 atoms): 66 to 999 s each on 16 vCPUs (AMD EPYC).", "r²SCAN+rVV10 single point of a slab in our DFT code, 3 runs (90 to 186 atoms): 44 to 167 s each on 16 vCPUs (AMD EPYC)."]}